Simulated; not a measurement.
{"series": "Adsorption of compounds of Hf on fluorinated monoclinic ZrO₂(-111), with 18.0 F per nm²", "what_changes": "the ligands", "about": "These values are gathered from the members' own records, and the series may have further members that aren't given here. A pair of members is compared in the methods that have both. The methods disagree on it if two put it in opposite orders, each by more than any stated margin, and it's otherwise too close to tell if one is within that margin. Signs are counted likewise. A percentage is null where the mean size is within the margin. Agreement between methods doesn't show that they're right.", "quantities": [{"quantity": "adsorption energy, in eV", "methods_and_checks": ["Plane-wave PAW DFT, with one adsorbate in a periodic slab's cell. A learned potential proposed the poses, r²SCAN+rVV10 relaxed the best, and the other functionals took its lowest structure, which they relaxed again on metals and left as it was elsewhere, so another form may be lower in them. Each value is for the lowest structure found in which the adsorbate stays whole, counted from the clean slab and the free adsorbate, and is negative for binding. A member that reacted in every start, or in effect in its lowest structure, is missing. Reactions weren't searched for and no barrier was calculated, so a member with no remark on a lower product may be only metastable too. Members can also differ in their cell, as each one's coverage shows, and unlike surfaces in their slab's thickness and in how fully they're ended."], "members": [{"member": "HfCl4", "note": "0.8 per nm²; Cl bonded to the surface's Zr at 2.50 Å, with 1 Hf–Cl bond much stretched, with 2 Zr–F bonds of the slab opened; counted from a metastable form of the clean slab; its class is unchecked against measurements; its own record has a doubt", "r²SCAN+rVV10": -1.46, "rev-vdW-DF2": -1.1, "RPBE-D3": -0.78, "HSE06-D3": -1.69, "ωB97M-V": -1.58}, {"member": "Hf(NMe2)4", "note": "0.8 per nm²; N bonded to the surface's Zr at 2.22 Å, with 2 Zr–O and 2 Zr–F bonds of the slab opened; counted from a metastable form of the clean slab; its class is unchecked against measurements", "r²SCAN+rVV10": -2.54, "rev-vdW-DF2": -2.0, "RPBE-D3": -1.87, "HSE06-D3": -2.45, "ωB97M-V": -2.62}, {"member": "HfCp(NMe2)3", "note": "0.8 per nm²; N bonded to the surface's Zr at 2.21 Å, with 3 Zr–O and 2 Zr–F bonds of the slab opened; counted from a metastable form of the clean slab; its class is unchecked against measurements", "r²SCAN+rVV10": -1.75, "rev-vdW-DF2": -1.5, "RPBE-D3": -1.83, "HSE06-D3": -1.86, "ωB97M-V": -1.86}, {"member": "Hf(NEtMe)4", "note": "0.8 per nm²; N bonded to the surface's Zr at 2.28 Å, with 2 Zr–O and 5 Zr–F bonds of the slab opened; counted from a metastable form of the clean slab; its class is unchecked against measurements", "r²SCAN+rVV10": -1.95, "rev-vdW-DF2": -1.85, "RPBE-D3": -2.21, "HSE06-D3": -2.2, "ωB97M-V": -2.03}], "agreement": {"margin": 0.05, "all methods": {"on_each_member's_sign": {"agree": 4, "disagree": 0}, "on_each_pair's_order": {"agree": 4, "disagree": 1, "too_close_to_tell": 1}}, "rev-vdW-DF2 against r²SCAN+rVV10": {"on_each_member's_sign": {"agree": 4, "disagree": 0}, "on_each_pair's_order": {"agree": 6, "disagree": 0}, "mean_difference": 0.312, "mean_absolute_difference_as_percent_of_the_mean_size": 16.2, "mean_absolute_difference_in_changes_between_members_as_percent_of_their_mean_size": 41.6}, "RPBE-D3 against r²SCAN+rVV10": {"on_each_member's_sign": {"agree": 4, "disagree": 0}, "on_each_pair's_order": {"agree": 4, "disagree": 1, "too_close_to_tell": 1}, "mean_difference": 0.252, "mean_absolute_difference_as_percent_of_the_mean_size": 21.9, "mean_absolute_difference_in_changes_between_members_as_percent_of_their_mean_size": 103.8}, "HSE06-D3 against r²SCAN+rVV10": {"on_each_member's_sign": {"agree": 4, "disagree": 0}, "on_each_pair's_order": {"agree": 6, "disagree": 0}, "mean_difference": -0.125, "mean_absolute_difference_as_percent_of_the_mean_size": 8.8, "mean_absolute_difference_in_changes_between_members_as_percent_of_their_mean_size": 33.1}, "ωB97M-V against r²SCAN+rVV10": {"on_each_member's_sign": {"agree": 4, "disagree": 0}, "on_each_pair's_order": {"agree": 6, "disagree": 0}, "mean_difference": -0.0975, "mean_absolute_difference_as_percent_of_the_mean_size": 5.1, "mean_absolute_difference_in_changes_between_members_as_percent_of_their_mean_size": 4.4}}}]}